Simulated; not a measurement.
{"material": "P6₃mc CdSe(10-10) on Pbcn AlTaO₄(010)", "family": "junctions of semiconductors and insulators", "design": {"substrate": "AlTaO4", "film": "CdSe", "fit": 1}, "method": "One abrupt interface between two stoichiometric slabs in vacuum, at 0 K, with the film strained to the substrate. Indices are on the axes of each space group's standard setting. Each crystal was relaxed beforehand in r²SCAN+rVV10 in VASP. The learned potential PET-MAD ranked its faces and endings, and with D3 chose the arrangement, and but for magnetic metals and some other magnets set the film's thinning and inner displacements and each slab's far face, which DFT holds as they are. r²SCAN+rVV10 in our DFT code (PAW, 480 eV, dipole correction) relaxed up to 6 Å on each side of the interface, and the same atoms of each slab alone, for up to three pairs of endings. The values are those of the pair with the highest work of separation less the cost of its two cuts, which is the potential's less what the bare slabs gain in DFT. Band edges are those of the unstrained bulk crystals in HSE06, plus any spin–orbit shift from r²SCAN in VASP, lined up by the atoms' potentials in each slab's middle, and followed to the interface along any field there.", "check_against_measurements": {"summary": "The valence offsets were compared with published measurements on 103 pairs, whatever face was measured, and the conduction offsets on 40, many of them derived from measured gaps. They were 0.91 and 0.93 eV off (root mean square). Half of the valence offsets were within 0.38 eV, but 19 missed by over 1 eV, and the worst by 3.9 eV. Sorted afterwards, those with a face that is said to be made neutral by a partly filled plane, or with a warning of a field, did no better than predicting no change, and those with a gap of over 6 eV were about 1.2 eV off. The work and the dipole are unchecked. About a fifth of the library was added after this comparison: most of its magnets, ordered alloys and semimetals, every crystal of over 24 atoms, and those with Pr, Nd or a noble gas.", "properties": {"valence offset": {"bar": "missed, with a mean error in a change of 0.92 eV, against a bar of 0.35 and 1.76 for predicting no change", "least_change_taken_as_resolved": "0.95 eV"}, "conduction offset": {"bar": "missed, with a mean error in a change of 0.70 eV, against a bar of 0.35 and 1.42 for predicting no change", "least_change_taken_as_resolved": "0.95 eV"}}}, "warnings": ["Nothing tests how far the two crystals would react in time, or whether this interface could be grown. Other faces, endings or oxygen contents can give very different values."], "substrate": {"formula": "AlTaO4", "space_group": "Pbcn", "lattice_lengths_A": [4.462, 11.259, 4.749], "face": "(010)", "cells_in_the_ending": 1, "outer_planes_before_relaxing": "AlO₂, TaO₂ at 1.4 Å, TaO₂ at 2.9 Å", "on_the_relaxed_bare_face": "each element's outermost atom lies at a depth of 0.0 Å for O, 0.4 Å for Al and 1.2 Å for Ta", "hse06_gap_eV": 4.98, "r2scan_rvv10_gap_without_spin_orbit_coupling_eV": 3.94, "spin_orbit_coupling_included": true, "bare_ionisation_energy_eV": 7.73, "bare_electron_affinity_eV": 2.75}, "film": {"formula": "CdSe", "space_group": "P6_3mc", "lattice_lengths_A": [4.328, 4.328, 7.049], "face": "(10-10)", "cells_in_the_ending": 1, "outer_planes_before_relaxing": "CdSe, CdSe at 1.2 Å", "on_the_relaxed_bare_face": "each element's outermost atom lies at a depth of 0.0 Å for Se and 0.8 Å for Cd", "note": "The lattice lengths are the unstrained crystal's, and the bare levels the strained film's.", "hse06_gap_eV": 1.46, "r2scan_rvv10_gap_without_spin_orbit_coupling_eV": 1.08, "spin_orbit_coupling_included": true, "bare_ionisation_energy_eV": 6.21, "bare_electron_affinity_eV": 4.75}, "fit": "2 cells of CdSe(10-10) on 3 of AlTaO₄(010), with [1-210] along [100], in 63.6 Å² and 192 atoms; the film is strained by +3.1% and +1.1% in the plane and −2.2% along its normal", "values": {"valence_offset_eV": 1.97, "conduction_offset_eV": -1.55, "work_of_separation_J_per_m2": 0.6, "shortest_distance_across_A": 2.33, "interface_dipole_eV": 0.45, "alignment": "straddling (type I), with the lower conduction edge in CdSe and the higher valence edge in CdSe"}, "standard_errors": {}, "definitions": {"valence_offset_eV": "The film's valence edge less the substrate's.", "conduction_offset_eV": "The film's conduction edge less the substrate's.", "work_of_separation_J_per_m2": "The energy to part the interface into two relaxed slabs, with the film still strained.", "shortest_distance_across_A": "The shortest distance between an atom of the substrate and one of the film.", "interface_dipole_eV": "How far joining raises the film's levels against the substrate's, from where a common vacuum level puts them."}, "search": ["the learned potential PET-MAD, with D3's dispersion, relaxed 32 placings, and has a work of separation of 0.65 J/m² for this one", "AlTaO₄ ends, before relaxing and in one cell of its face, in AlO₂, TaO₂ at 1.4 Å, TaO₂ at 2.9 Å", "CdSe ends, before relaxing and in one cell of its face, in CdSe, CdSe at 1.2 Å"], "other_endings": [], "bonding": "shortest distance across 2.33 Å (Cd–O, the film's atom first); contacts within 1.17 times their covalent radii and 0.7 Å of both atoms' shortest: Cd–O 3.1 per nm² at 2.33–2.35 Å, Se–Al 3.1 per nm² at 2.53–2.58 Å", "structure": {"cell_A": [[4.462, 0.0, 0.0], [0.0, 14.246, 0.0], [0.0, 0.0, 56.0]], "symbols": "O O Al Ta O O O O Ta Al O O O O Al Ta O O O O Ta Al O O O O Al Ta O O O O Ta Al O O O O Al Ta O O O O Ta Al O O O O Al Ta O O O O Ta Al O O O O Al Ta O O O O Ta Al O O O O Al Ta O O O O Ta Al O O O O Al Ta O O O O Ta Al O O O O Al Ta O O O O Ta Al O O O O Al Ta O O O O Ta Al O O O O Al Ta O O O O Ta Al O O O O Al Ta O O O O Ta Al O O Cd Se Cd Se Cd Se Cd Se Cd Se Cd Se Cd Se Cd Se Cd Se Cd Se Cd Se Cd Se Cd Se Cd Se Cd Se Cd Se Cd Se Cd Se Cd Se Cd Se Cd Se Cd Se Cd Se Cd Se", "substrate_atoms": 144, "positions_from_the_learned_potential_A": [[1.18, 4.62, 6.53], [3.28, 2.5, 6.53], [0.0, 1.19, 6.89], [2.23, 3.56, 7.71], [0.96, 2.09, 8.07], [3.5, 0.29, 8.07], [1.24, 4.4, 9.45], [3.22, 2.72, 9.45], [4.46, 1.19, 9.75], [2.23, 3.56, 10.81], [1.19, 2.02, 10.95], [3.27, 0.36, 10.95], [3.27, 2.74, 12.23], [1.19, 4.39, 12.23], [2.23, 1.19, 12.32], [0.0, 3.56, 13.48], [3.24, 0.39, 13.7], [1.22, 1.99, 13.7], [3.45, 2.76, 15.11], [1.01, 4.36, 15.11], [2.23, 1.19, 15.32], [0.0, 3.56, 16.49], [3.42, 0.36, 16.58], [1.04, 2.01, 16.58], [1.04, 4.39, 17.86], [3.42, 2.74, 17.86], [0.0, 1.19, 17.95], [2.23, 3.56, 19.11], [1.01, 1.99, 19.33], [3.45, 0.39, 19.33], [1.22, 4.36, 20.74], [3.24, 2.76, 20.74], [0.0, 1.19, 20.95], [2.23, 3.56, 22.12], [1.19, 2.01, 22.2], [3.27, 0.36, 22.2], [3.27, 2.73, 23.52], [1.17, 4.36, 23.51], [2.23, 1.19, 23.62], [4.43, 3.58, 24.76], [3.24, 0.36, 25.02], [1.24, 2.01, 25.03], [3.49, 2.72, 26.47], [0.9, 4.47, 26.4], [2.2, 1.23, 26.71], [4.42, 3.7, 27.72], [3.34, 0.24, 27.97], [1.14, 2.22, 27.92], [1.18, 9.37, 6.53], [3.28, 7.25, 6.53], [0.0, 5.94, 6.89], [2.23, 8.31, 7.71], [0.96, 6.83, 8.07], [3.5, 5.04, 8.07], [1.24, 9.15, 9.45], [3.22, 7.47, 9.45], [4.46, 5.94, 9.75], [2.23, 8.31, 10.81], [1.19, 6.77, 10.95], [3.27, 5.1, 10.95], [3.27, 7.49, 12.23], [1.19, 9.13, 12.23], [2.23, 5.94, 12.32], [0.0, 8.31, 13.48], [3.24, 5.14, 13.7], [1.22, 6.74, 13.7], [3.45, 7.51, 15.11], [1.01, 9.11, 15.11], [2.23, 5.94, 15.32], [0.0, 8.31, 16.49], [3.42, 5.11, 16.58], [1.04, 6.76, 16.58], [1.04, 9.13, 17.86], [3.42, 7.49, 17.86], [0.0, 5.94, 17.95], [2.23, 8.31, 19.11], [1.01, 6.74, 19.33], [3.45, 5.14, 19.33], [1.22, 9.11, 20.74], [3.24, 7.51, 20.74], [0.0, 5.94, 20.95], [2.23, 8.31, 22.12], [1.19, 6.76, 22.2], [3.27, 5.11, 22.2], [3.26, 7.47, 23.45], [1.21, 9.16, 23.46], [2.22, 5.92, 23.57], [4.45, 8.32, 24.62], [3.19, 5.11, 24.95], [1.19, 6.77, 24.9], [3.46, 7.47, 26.26], [1.01, 9.17, 26.31], [2.14, 6.01, 26.62], [0.01, 8.28, 27.46], [3.18, 5.03, 27.76], [1.12, 7.0, 27.9], [1.18, 14.12, 6.53], [3.28, 12.0, 6.53], [0.0, 10.69, 6.89], [2.23, 13.06, 7.71], [0.96, 11.58, 8.07], [3.5, 9.79, 8.07], [1.24, 13.9, 9.45], [3.22, 12.22, 9.45], [4.46, 10.68, 9.75], [2.23, 13.06, 10.81], [1.19, 11.52, 10.95], [3.27, 9.85, 10.95], [3.27, 12.24, 12.23], [1.19, 13.88, 12.23], [2.23, 10.68, 12.32], [0.0, 13.06, 13.48], [3.24, 9.88, 13.7], [1.22, 11.48, 13.7], [3.45, 12.26, 15.11], [1.01, 13.86, 15.11], [2.23, 10.68, 15.32], [0.0, 13.06, 16.49], [3.42, 9.86, 16.58], [1.04, 11.51, 16.58], [1.04, 13.88, 17.86], [3.42, 12.24, 17.86], [0.0, 10.68, 17.95], [2.23, 13.06, 19.11], [1.01, 11.48, 19.33], [3.45, 9.88, 19.33], [1.22, 13.86, 20.74], [3.24, 12.26, 20.74], [0.0, 10.68, 20.95], [2.23, 13.06, 22.12], [1.19, 11.51, 22.2], [3.27, 9.86, 22.2], [3.3, 12.25, 23.52], [1.2, 13.88, 23.53], [2.25, 10.71, 23.59], [0.0, 13.08, 24.76], [3.27, 9.87, 24.94], [1.29, 11.51, 25.01], [3.55, 12.16, 26.42], [0.97, 13.92, 26.49], [2.26, 10.66, 26.65], [4.45, 12.99, 27.72], [3.34, 9.56, 27.94], [1.28, 11.66, 27.83], [4.04, 13.24, 48.72], [4.04, 1.41, 49.47], [1.81, 2.06, 48.22], [1.81, 4.81, 48.19], [1.81, 12.78, 45.65], [1.81, 1.21, 45.67], [4.04, 2.07, 44.5], [4.04, 4.74, 44.54], [4.04, 12.75, 42.04], [4.04, 1.18, 42.01], [1.81, 2.07, 40.84], [1.81, 4.74, 40.87], [1.81, 12.75, 38.38], [1.81, 1.18, 38.34], [4.04, 2.07, 37.17], [4.04, 4.74, 37.21], [4.04, 12.75, 34.71], [4.04, 1.18, 34.67], [1.8, 2.24, 33.58], [1.84, 4.87, 33.47], [1.76, 12.78, 31.4], [1.89, 1.11, 31.19], [4.13, 1.38, 29.83], [4.37, 4.1, 30.21], [4.04, 6.11, 48.72], [4.04, 8.53, 49.47], [1.81, 9.18, 48.22], [1.81, 11.93, 48.19], [1.81, 5.66, 45.65], [1.81, 8.33, 45.67], [4.04, 9.19, 44.5], [4.04, 11.86, 44.54], [4.04, 5.63, 42.04], [4.04, 8.3, 42.01], [1.81, 9.19, 40.84], [1.81, 11.86, 40.87], [1.81, 5.63, 38.38], [1.81, 8.3, 38.34], [4.04, 9.19, 37.17], [4.04, 11.86, 37.21], [4.04, 5.63, 34.71], [4.04, 8.3, 34.67], [1.81, 9.0, 33.42], [1.81, 11.69, 33.74], [2.14, 5.43, 30.73], [1.56, 8.23, 30.9], [3.7, 9.63, 30.22], [3.99, 12.2, 30.13]], "relaxed_positions_A": [[1.18, 4.62, 6.53], [3.28, 2.5, 6.53], [0.0, 1.19, 6.89], [2.23, 3.56, 7.71], [0.96, 2.09, 8.07], [3.5, 0.29, 8.07], [1.24, 4.4, 9.45], [3.22, 2.72, 9.45], [4.46, 1.19, 9.75], [2.23, 3.56, 10.81], [1.19, 2.02, 10.95], [3.27, 0.36, 10.95], [3.27, 2.74, 12.23], [1.19, 4.39, 12.23], [2.23, 1.19, 12.32], [0.0, 3.56, 13.48], [3.24, 0.39, 13.7], [1.22, 1.99, 13.7], [3.45, 2.76, 15.11], [1.01, 4.36, 15.11], [2.23, 1.19, 15.32], [0.0, 3.56, 16.49], [3.42, 0.36, 16.58], [1.04, 2.01, 16.58], [1.04, 4.39, 17.86], [3.42, 2.74, 17.86], [0.0, 1.19, 17.95], [2.23, 3.56, 19.11], [1.01, 1.99, 19.33], [3.45, 0.39, 19.33], [1.22, 4.36, 20.74], [3.24, 2.76, 20.74], [0.0, 1.19, 20.95], [2.23, 3.56, 22.12], [1.19, 2.01, 22.2], [3.27, 0.36, 22.2], [3.27, 2.73, 23.51], [1.17, 4.37, 23.49], [2.23, 1.19, 23.63], [4.43, 3.58, 24.75], [3.24, 0.36, 25.01], [1.24, 2.0, 25.02], [3.49, 2.72, 26.45], [0.91, 4.47, 26.38], [2.2, 1.22, 26.71], [4.43, 3.69, 27.71], [3.33, 0.24, 27.96], [1.14, 2.22, 27.91], [1.18, 9.37, 6.53], [3.28, 7.25, 6.53], [0.0, 5.94, 6.89], [2.23, 8.31, 7.71], [0.96, 6.83, 8.07], [3.5, 5.04, 8.07], [1.24, 9.15, 9.45], [3.22, 7.47, 9.45], [4.46, 5.94, 9.75], [2.23, 8.31, 10.81], [1.19, 6.77, 10.95], [3.27, 5.1, 10.95], [3.27, 7.49, 12.23], [1.19, 9.13, 12.23], [2.23, 5.94, 12.32], [0.0, 8.31, 13.48], [3.24, 5.14, 13.7], [1.22, 6.74, 13.7], [3.45, 7.51, 15.11], [1.01, 9.11, 15.11], [2.23, 5.94, 15.32], [0.0, 8.31, 16.49], [3.42, 5.11, 16.58], [1.04, 6.76, 16.58], [1.04, 9.13, 17.86], [3.42, 7.49, 17.86], [0.0, 5.94, 17.95], [2.23, 8.31, 19.11], [1.01, 6.74, 19.33], [3.45, 5.14, 19.33], [1.22, 9.11, 20.74], [3.24, 7.51, 20.74], [0.0, 5.94, 20.95], [2.23, 8.31, 22.12], [1.19, 6.76, 22.2], [3.27, 5.11, 22.2], [3.26, 7.47, 23.44], [1.21, 9.16, 23.46], [2.22, 5.92, 23.58], [4.45, 8.32, 24.63], [3.2, 5.11, 24.94], [1.19, 6.77, 24.9], [3.46, 7.47, 26.26], [1.0, 9.17, 26.31], [2.14, 6.01, 26.63], [0.01, 8.27, 27.47], [3.19, 5.02, 27.74], [1.12, 6.99, 27.9], [1.18, 14.12, 6.53], [3.28, 12.0, 6.53], [0.0, 10.69, 6.89], [2.23, 13.06, 7.71], [0.96, 11.58, 8.07], [3.5, 9.79, 8.07], [1.24, 13.9, 9.45], [3.22, 12.22, 9.45], [4.46, 10.68, 9.75], [2.23, 13.06, 10.81], [1.19, 11.52, 10.95], [3.27, 9.85, 10.95], [3.27, 12.24, 12.23], [1.19, 13.88, 12.23], [2.23, 10.68, 12.32], [0.0, 13.06, 13.48], [3.24, 9.88, 13.7], [1.22, 11.48, 13.7], [3.45, 12.26, 15.11], [1.01, 13.86, 15.11], [2.23, 10.68, 15.32], [0.0, 13.06, 16.49], [3.42, 9.86, 16.58], [1.04, 11.51, 16.58], [1.04, 13.88, 17.86], [3.42, 12.24, 17.86], [0.0, 10.68, 17.95], [2.23, 13.06, 19.11], [1.01, 11.48, 19.33], [3.45, 9.88, 19.33], [1.22, 13.86, 20.74], [3.24, 12.26, 20.74], [0.0, 10.68, 20.95], [2.23, 13.06, 22.12], [1.19, 11.51, 22.2], [3.27, 9.86, 22.2], [3.3, 12.25, 23.51], [1.2, 13.88, 23.51], [2.24, 10.71, 23.61], [0.01, 13.07, 24.76], [3.27, 9.87, 24.94], [1.28, 11.51, 25.0], [3.54, 12.16, 26.41], [0.97, 13.92, 26.47], [2.27, 10.65, 26.66], [4.44, 12.99, 27.72], [3.34, 9.56, 27.95], [1.27, 11.66, 27.82], [4.05, 13.21, 48.75], [4.05, 1.38, 49.5], [1.82, 2.04, 48.25], [1.82, 4.79, 48.22], [1.82, 12.76, 45.68], [1.82, 1.18, 45.7], [4.05, 2.04, 44.53], [4.05, 4.72, 44.57], [4.05, 12.73, 42.07], [4.05, 1.16, 42.03], [1.82, 2.04, 40.87], [1.82, 4.72, 40.9], [1.82, 12.73, 38.4], [1.82, 1.16, 38.37], [4.05, 2.04, 37.2], [4.05, 4.72, 37.24], [4.05, 12.73, 34.74], [4.05, 1.16, 34.7], [1.82, 2.2, 33.62], [1.85, 4.84, 33.5], [1.74, 12.76, 31.42], [1.88, 1.09, 31.21], [4.12, 1.39, 29.86], [4.36, 4.11, 30.21], [4.05, 6.09, 48.75], [4.05, 8.51, 49.5], [1.82, 9.16, 48.25], [1.82, 11.91, 48.22], [1.82, 5.64, 45.68], [1.82, 8.31, 45.7], [4.05, 9.17, 44.53], [4.05, 11.84, 44.57], [4.05, 5.61, 42.07], [4.05, 8.28, 42.03], [1.82, 9.17, 40.87], [1.82, 11.84, 40.9], [1.82, 5.61, 38.4], [1.82, 8.28, 38.37], [4.05, 9.17, 37.2], [4.05, 11.84, 37.24], [4.05, 5.61, 34.74], [4.05, 8.28, 34.7], [1.82, 8.99, 33.48], [1.82, 11.67, 33.76], [2.13, 5.42, 30.8], [1.58, 8.23, 30.93], [3.72, 9.61, 30.25], [3.97, 12.19, 30.12]], "largest_force_eV_per_A": 0.054}, "run_times": ["structure search with the learned potential PET-MAD and D3 (192 atoms): 397 s on 16 vCPUs (Intel Xeon).", "r²SCAN+rVV10 potentials and edges of a bulk crystal in our DFT code, 2 runs (4 to 24 atoms): 6 to 7 s each on 16 vCPUs (AMD EPYC).", "HSE06 band edges of a bulk crystal in our DFT code (24 atoms): 12 s on 60 vCPUs (AMD EPYC).", "HSE06 band edges of a bulk crystal in our DFT code (4 atoms): 26 s on 16 vCPUs (Intel Xeon).", "r²SCAN+rVV10 relaxation of a slab in our DFT code, 3 runs (48 to 192 atoms): 97 to 1,276 s each on 16 vCPUs (AMD EPYC, Intel Xeon).", "r²SCAN+rVV10 single point of a slab in our DFT code, 3 runs (48 to 192 atoms): 78 to 390 s each on 16 vCPUs (AMD EPYC, Intel Xeon)."]}